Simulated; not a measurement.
{"series": "Wet etching by F⁻, with 1 further water molecule: Si–SiH₃, with OH or SiH₃ on the centre", "what_changes": "the number of SiH₃ groups on the centre", "about": "These values are gathered from the members' own records, and the series may have further members that aren't given here. A pair of members is compared in the methods that have both. The methods disagree on it if two put it in opposite orders, each by more than any stated margin, and it's otherwise too close to tell if one is within that margin. Signs are counted likewise. A percentage is null where the mean size is within the margin. Agreement between methods doesn't show that they're right.", "quantities": [{"quantity": "the free-energy barrier at 25 °C, in kJ/mol, as the largest rise from the separate reactants, their complex or an intermediate", "methods_and_checks": ["Each cluster is a free molecule, whose name gives the bond that breaks after a dash, or as atoms 1 and 2 of its SMILES, and one step's rate isn't a film's etch rate. The functionals' values are def2-TZVPD single points by PySCF 2.15.1, in SMD water unless another continuum is named, on B3LYP-D4's structures, which a learned potential proposed, and with B3LYP-D4's vibrations. Any CCSD(T) is Psi4 1.11's DLPNO, with MP2's correction to the basis limit and ωB97M-V's solvation. The separate reactants are the cluster alone, and the etchant with its waters, each at 1 mol/L but for water, which is pure. Every method's barrier is along the path whose top is the lowest found by ωB97M-V, though it may start from a minimum beside that path, and every method's highest free energy is on that same path, which needn't be the lowest by the other methods. These calculations missed their check against measurements. ωB97M-V's barriers are 13 kJ/mol (17%) off on average for molecules in water, and order 49 of 53 clearly different pairs rightly, but its differences are about as far off as the measured ones are large. Against films' etch rates it's 27 kJ/mol (30%) off for Si, Ge and their compounds, and 44 (54%) too low for metals' oxides. It orders only 24 of 35 clear pairs of films rightly, and wrongly makes nitride faster than silica in dilute HF, and Ge slower than Si in H₂O₂.", "The continuum alone hydrates a small ion too weakly, so with few waters the separate reactants lie too high, by tens of kJ/mol where there are none, and the levels above them are too low. The barrier can still be much higher, with so little water to carry a proton or hydrate the group that leaves."], "members": [{"member": "Si(OH)₃–SiH₃", "note": "Associative.", "ωB97M-V": 15.8, "PBE0-D3(BJ)": 27.8, "r²SCAN-D4": 23.3, "LC-ωPBE-D3(BJ)": 31.5, "CCSD(T)": 19.7, "ωB97M-V in C-PCM": 19.7}, {"member": "Si(SiH₃)(OH)₂–SiH₃", "note": "Associative.", "ωB97M-V": 15.7, "PBE0-D3(BJ)": 28.4, "r²SCAN-D4": 24.3, "LC-ωPBE-D3(BJ)": 27.0, "CCSD(T)": 21.6, "ωB97M-V in C-PCM": 18.4}, {"member": "Si(SiH₃)₂(OH)–SiH₃", "note": "Associative. Its record lists a doubt.", "ωB97M-V": 30.4, "PBE0-D3(BJ)": 42.2, "r²SCAN-D4": 39.1, "LC-ωPBE-D3(BJ)": 52.1, "CCSD(T)": 39.6, "ωB97M-V in C-PCM": 25.1}], "agreement": {"margin": 4.0, "all methods": {"on_each_member's_sign": {"agree": 3, "disagree": 0}, "on_each_pair's_order": {"agree": 2, "disagree": 0, "too_close_to_tell": 1}}, "PBE0-D3(BJ) against ωB97M-V": {"on_each_member's_sign": {"agree": 3, "disagree": 0}, "on_each_pair's_order": {"agree": 2, "disagree": 0, "too_close_to_tell": 1}, "mean_difference": 12.2, "mean_absolute_difference_as_percent_of_the_mean_size": 59.0, "mean_absolute_difference_in_changes_between_members_as_percent_of_their_mean_size": 6.1}, "r²SCAN-D4 against ωB97M-V": {"on_each_member's_sign": {"agree": 3, "disagree": 0}, "on_each_pair's_order": {"agree": 2, "disagree": 0, "too_close_to_tell": 1}, "mean_difference": 8.27, "mean_absolute_difference_as_percent_of_the_mean_size": 40.1, "mean_absolute_difference_in_changes_between_members_as_percent_of_their_mean_size": 8.2}, "LC-ωPBE-D3(BJ) against ωB97M-V": {"on_each_member's_sign": {"agree": 3, "disagree": 0}, "on_each_pair's_order": {"agree": 2, "disagree": 0, "too_close_to_tell": 1}, "mean_difference": 16.2, "mean_absolute_difference_as_percent_of_the_mean_size": 78.7, "mean_absolute_difference_in_changes_between_members_as_percent_of_their_mean_size": 70.7}, "CCSD(T) against ωB97M-V": {"on_each_member's_sign": {"agree": 3, "disagree": 0}, "on_each_pair's_order": {"agree": 2, "disagree": 0, "too_close_to_tell": 1}, "mean_difference": 6.33, "mean_absolute_difference_as_percent_of_the_mean_size": 30.7, "mean_absolute_difference_in_changes_between_members_as_percent_of_their_mean_size": 36.1}, "ωB97M-V in C-PCM against ωB97M-V": {"on_each_member's_sign": {"agree": 3, "disagree": 0}, "on_each_pair's_order": {"agree": 2, "disagree": 0, "too_close_to_tell": 1}, "mean_difference": 0.433, "mean_absolute_difference_as_percent_of_the_mean_size": 19.2, "mean_absolute_difference_in_changes_between_members_as_percent_of_their_mean_size": 62.6}}}, {"quantity": "the path's highest free energy above the separate reactants at 25 °C, in kJ/mol", "methods_and_checks": ["Each cluster is a free molecule, whose name gives the bond that breaks after a dash, or as atoms 1 and 2 of its SMILES, and one step's rate isn't a film's etch rate. The functionals' values are def2-TZVPD single points by PySCF 2.15.1, in SMD water unless another continuum is named, on B3LYP-D4's structures, which a learned potential proposed, and with B3LYP-D4's vibrations. Any CCSD(T) is Psi4 1.11's DLPNO, with MP2's correction to the basis limit and ωB97M-V's solvation. The separate reactants are the cluster alone, and the etchant with its waters, each at 1 mol/L but for water, which is pure. Every method's barrier is along the path whose top is the lowest found by ωB97M-V, though it may start from a minimum beside that path, and every method's highest free energy is on that same path, which needn't be the lowest by the other methods. These calculations missed their check against measurements. ωB97M-V's barriers are 13 kJ/mol (17%) off on average for molecules in water, and order 49 of 53 clearly different pairs rightly, but its differences are about as far off as the measured ones are large. Against films' etch rates it's 27 kJ/mol (30%) off for Si, Ge and their compounds, and 44 (54%) too low for metals' oxides. It orders only 24 of 35 clear pairs of films rightly, and wrongly makes nitride faster than silica in dilute HF, and Ge slower than Si in H₂O₂.", "The continuum alone hydrates a small ion too weakly, so with few waters the separate reactants lie too high, by tens of kJ/mol where there are none, and the levels above them are too low. The barrier can still be much higher, with so little water to carry a proton or hydrate the group that leaves."], "members": [{"member": "Si(OH)₃–SiH₃", "ωB97M-V": 1.4, "PBE0-D3(BJ)": 8.7, "r²SCAN-D4": -0.7, "LC-ωPBE-D3(BJ)": 20.6, "CCSD(T)": 5.3, "ωB97M-V in C-PCM": 1.3}, {"member": "Si(SiH₃)(OH)₂–SiH₃", "ωB97M-V": 2.2, "PBE0-D3(BJ)": 10.6, "r²SCAN-D4": 0.3, "LC-ωPBE-D3(BJ)": 17.1, "CCSD(T)": 8.6, "ωB97M-V in C-PCM": 1.0}, {"member": "Si(SiH₃)₂(OH)–SiH₃", "ωB97M-V": 19.1, "PBE0-D3(BJ)": 27.2, "r²SCAN-D4": 20.3, "LC-ωPBE-D3(BJ)": 43.4, "CCSD(T)": 27.8, "ωB97M-V in C-PCM": 15.2}], "agreement": {"margin": 4.0, "all methods": {"on_each_member's_sign": {"agree": 1, "disagree": 0, "too_close_to_tell": 2}, "on_each_pair's_order": {"agree": 2, "disagree": 0, "too_close_to_tell": 1}}, "PBE0-D3(BJ) against ωB97M-V": {"on_each_member's_sign": {"agree": 1, "disagree": 0, "too_close_to_tell": 2}, "on_each_pair's_order": {"agree": 2, "disagree": 0, "too_close_to_tell": 1}, "mean_difference": 7.93, "mean_absolute_difference_as_percent_of_the_mean_size": 104.8, "mean_absolute_difference_in_changes_between_members_as_percent_of_their_mean_size": 6.2}, "r²SCAN-D4 against ωB97M-V": {"on_each_member's_sign": {"agree": 1, "disagree": 0, "too_close_to_tell": 2}, "on_each_pair's_order": {"agree": 2, "disagree": 0, "too_close_to_tell": 1}, "mean_difference": -0.933, "mean_absolute_difference_as_percent_of_the_mean_size": 22.9, "mean_absolute_difference_in_changes_between_members_as_percent_of_their_mean_size": 18.6}, "LC-ωPBE-D3(BJ) against ωB97M-V": {"on_each_member's_sign": {"agree": 1, "disagree": 0, "too_close_to_tell": 2}, "on_each_pair's_order": {"agree": 2, "disagree": 0, "too_close_to_tell": 1}, "mean_difference": 19.5, "mean_absolute_difference_as_percent_of_the_mean_size": 257.3, "mean_absolute_difference_in_changes_between_members_as_percent_of_their_mean_size": 53.1}, "CCSD(T) against ωB97M-V": {"on_each_member's_sign": {"agree": 1, "disagree": 0, "too_close_to_tell": 2}, "on_each_pair's_order": {"agree": 2, "disagree": 0, "too_close_to_tell": 1}, "mean_difference": 6.33, "mean_absolute_difference_as_percent_of_the_mean_size": 83.7, "mean_absolute_difference_in_changes_between_members_as_percent_of_their_mean_size": 27.1}, "ωB97M-V in C-PCM against ωB97M-V": {"on_each_member's_sign": {"agree": 1, "disagree": 0, "too_close_to_tell": 2}, "on_each_pair's_order": {"agree": 2, "disagree": 0, "too_close_to_tell": 1}, "mean_difference": -1.73, "mean_absolute_difference_as_percent_of_the_mean_size": 22.9, "mean_absolute_difference_in_changes_between_members_as_percent_of_their_mean_size": 21.5}}}]}